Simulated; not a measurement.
{"property": "nucleation of a metal on a surface: a small cluster, flat against heaped", "metal": "In", "atoms": 4, "substrate": "monolayer 1T-SnS₂", "series": ["In clusters on monolayer 1T-SnS₂, by the number of atoms", "Clusters of 4 atoms on monolayer 1T-SnS₂, by the metal", "Clusters of 4 In atoms, by the substrate"], "slab": "It's one free-standing layer. Its cell has 48 atoms.", "method": "Plane-wave PAW DFT, with a dipole correction, a 2×2 k-mesh and 0.03 eV of Gaussian smearing, from which the energies are extrapolated to none. r²SCAN+rVV10 (cutoff 450 eV) chose the structures. PBEsol (420 eV) and rev-vdW-DF2 (420 eV) relaxed those again wherever they give a value, with no wider search. Each of these has its own lattice constant. HSE06+D3(BJ) (420 eV) gives single points on r²SCAN+rVV10's structures. In the DFT code each final energy had a search for lower electronic states with collinear spins, which doesn't try every magnetic order. There is no spin–orbit, zero-point or thermal term, and no vibrations were calculated. The free atom is in each method's lowest state, which needn't be the real atom's.", "search": "The learned potentials PET-MAD-S v1.6.0 and PET-OMat-S v1.0.0 (with D3) and a third one relaxed 450 random, grown and altered starts, and any that split or came within 4.3 Å of its periodic image was dropped. r²SCAN+rVV10 at 450 eV on a 1×1 k-mesh shifted off Γ began to relax 18 of their low structures, and went on with 8, of which 4 had the full settings. A potential also chose some of the relaxations' steps, but every structure here ends on DFT's own forces (at most 0.06 eV/Å, or 0.08 in the other relaxed methods).", "definitions": "A cluster is heaped if an atom sits on top of others, or stands over 1.2 Å above one and clearly further from the slab, so an upright one counts. Any other is called flat, and can be tilted, puckered or even three-dimensional. Either may be a saddle. One under which a bond of the slab has parted counts apart, as reacted. Reactions, alloying and defects weren't searched for. But for their difference, the energies are of the lower of flat and heaped, and a positive binding is a gain.", "known_errors": "This method missed our own marks against measurements. In r²SCAN+rVV10, dimers' binding on metals had a median error of 47% (0.09 eV; always guessing the measured median gives 34%), too strong in 6 of 14, with the right sign in 10 of 11 changes over 0.1 eV. Lone atoms' binding, nearly all on metals, had a median error of 26% (0.53 eV; always guessing the measured median gives 15%), too strong in 21 of 26, with the right sign in 48 of 62 changes over 0.1 eV. Whether the flat cluster of six is the lower gave the observed wetting in 50 of 59 pairs, and wrongly said 'wets' in 9 and 'does not wet' in 0, while guessing that metals alone are wetted gets 50. No nitride, silica or passivated face was among these. A search of twice the effort from another seed, on 25 random pairs of this sort, ended over 0.1 eV lower for 8 of 129 structures and as much higher for 1 (by at most 1.2 eV, or 11% of that one's binding against free atoms). It found 6 forms that the first hadn't, and missed 3. With a denser mesh (and a metal one layer thicker) or a wider sheet, the binding per atom of 12 clusters of four against free atoms moved by at most 0.09 eV (2%). Heaped less flat moved by at most 0.11 eV (10% of its mean size), but for one case whose new search missed the lowest heap, by 2.0 eV.", "doubts": ["Some of these results are doubtful; see the notes after them."], "energies_eV": {"heaped less flat, for the whole cluster (positive if flat is lower)": {"r²SCAN+rVV10": 0.3, "PBEsol": 0.24, "HSE06+D3(BJ)": 0.28}, "binding per atom, against lone adatoms": {"r²SCAN+rVV10": -0.14, "PBEsol": -0.17, "HSE06+D3(BJ)": -0.09}, "binding of the last atom, against a lone adatom": {"r²SCAN+rVV10": -0.2, "PBEsol": -0.25}, "binding per atom, against free atoms": {"r²SCAN+rVV10": 2.23, "PBEsol": 2.4, "HSE06+D3(BJ)": 2.25}, "binding against two clusters, of 2 and 2 atoms": {"r²SCAN+rVV10": -0.15, "PBEsol": -0.3, "HSE06+D3(BJ)": 0.12}}, "agreement_on_the_sign": {"heaped less flat, for the whole cluster (positive if flat is lower)": "all 3 methods agree", "binding per atom, against lone adatoms": "all 3 methods agree"}, "changes_of_form": ["In rev-vdW-DF2 the flat cluster fell apart."], "structures_in_r²SCAN+rVV10": {"surface_cell_ang": [[14.62, 0.0], [7.31, 12.66]], "flat": {"shape": "planar", "raised_atoms": 0, "distances_between_neighbours_ang": [3.74, 3.8, 3.83], "each_atom's_nearest_in_the_slab_ang": ["S 2.85, S 2.89, S 2.95", "S 2.81, S 2.83, S 2.88", "S 2.81, S 2.86, S 2.95", "S 2.81, S 2.85, S 2.95"], "heights_over_the_clean_slab's_highest_atom_but_H_ang": [2.06, 1.86, 2.0, 2.01], "largest_move_of_a_slab_atom_but_H_ang": 0.38, "bader_charge_e": 2.47, "atoms'_Hirshfeld_moments_muB": [0.0, 0.0, 0.0, 0.0], "moment_of_the_cell_muB": 0.0, "work_function_eV": 4.17, "binding_within_the_cluster_lifted_off_and_frozen_eV": 3.01, "binding_of_that_frozen_cluster_to_the_slab_eV": 5.9, "distance_to_its_periodic_image_ang": 7.1, "atoms_from_its_middle_ang": ["In 2.83 3.22 0.07", "In 0.95 -0.01 -0.12", "In -0.91 -3.31 0.02", "In -2.87 0.09 0.03"], "nearest_slab_atoms_ang": ["S 2.77 1.14 -1.93", "S -0.95 -5.28 -1.98", "S -4.59 1.05 -1.98", "S 0.87 -2.19 -1.92", "S -1.03 1.06 -1.92", "S 4.53 4.22 -1.99", "S 0.92 4.20 -1.94", "S -2.76 -2.10 -1.94"]}, "heaped": {"shape": "three-dimensional", "raised_atoms": 1, "distances_between_neighbours_ang": [3.16, 3.17, 3.21, 3.75, 3.83, 3.84], "each_atom's_nearest_in_the_slab_ang": ["S 2.67, S 2.70, S 2.86", "S 2.66, S 2.71, S 2.87", "S 2.73, S 2.77, S 2.78", "S 4.50"], "heights_over_the_clean_slab's_highest_atom_but_H_ang": [1.75, 1.75, 1.83, 4.07], "largest_move_of_a_slab_atom_but_H_ang": 0.45, "bader_charge_e": 2.17, "atoms'_Hirshfeld_moments_muB": [0.0, 0.0, 0.0, 0.0], "moment_of_the_cell_muB": 0.3, "work_function_eV": 4.43, "binding_within_the_cluster_lifted_off_and_frozen_eV": 4.51, "binding_of_that_frozen_cluster_to_the_slab_eV": 4.11, "distance_to_its_periodic_image_ang": 10.8, "atoms_from_its_middle_ang": ["In 1.88 1.10 -0.60", "In -1.87 1.10 -0.60", "In 0.00 -2.25 -0.52", "In 0.00 0.05 1.72"], "nearest_slab_atoms_ang": ["S -3.70 2.06 -2.29", "S 3.71 2.06 -2.29", "S 0.01 2.06 -2.30", "S 0.01 -4.27 -2.35", "S -1.78 -1.17 -2.35", "S 1.79 -1.17 -2.35"]}}, "states_in_HSE06+D3(BJ)": {"flat": {"moment_of_the_cell_muB": 0.5, "work_function_eV": 3.97}, "heaped": {"moment_of_the_cell_muB": 0.0, "highest_filled_and_lowest_empty_level_on_the_mesh_from_the_vacuum_eV": [-4.43, -4.2]}, "clean slab": {"band_edges_from_the_vacuum_on_a_3x3_mesh_through_Gamma_eV": [-7.41, -4.94]}, "D3's_part_of_heaped_less_flat_which_can_jump_with_coordination_eV": 0.15}, "lone_adatom": {"binding_against_the_free_atom_eV": {"r²SCAN+rVV10": 2.37, "PBEsol": 2.57, "rev-vdW-DF2": 2.55, "HSE06+D3(BJ)": 2.34}, "in_r²SCAN+rVV10": {"each_atom's_nearest_in_the_slab_ang": ["S 2.91, S 2.91, S 2.91"], "heights_over_the_clean_slab's_highest_atom_but_H_ang": [2.03], "largest_move_of_a_slab_atom_but_H_ang": 0.06, "bader_charge_e": 0.7, "atoms'_Hirshfeld_moments_muB": [0.0], "moment_of_the_cell_muB": 0.0, "work_function_eV": 4.72}}, "free_atom's_unpaired_electrons": {"r²SCAN+rVV10": 1.0, "PBEsol": 1.0, "rev-vdW-DF2": 1.0, "HSE06+D3(BJ)": 1.0}, "clean_slab_in_r²SCAN+rVV10": {"band_edges_from_the_vacuum_on_a_3x3_mesh_through_Gamma_eV": [-7.12, -5.16]}, "other_runs": "Those of the lone adatom, the clean slab and the other references are in this pair's record of two atoms, and each smaller cluster's in its own.", "notes_on_the_results": {"doubts": ["The program questioned the state or energy of the lone adatom in HSE06+D3(BJ) (dispersion_reference_change) and the flat cluster in HSE06+D3(BJ) (dispersion_reference_change, excitonic_instability)."]}, "run_times": ["relaxations with a learned potential, and not DFT, 5 runs (52 atoms): 1 to 13 s each on one shared H100.", "search for a cluster's structures on the learned potential PET-MAD-S v1.6.0 (52 atoms): 243 s on 8 vCPUs (AMD EPYC).", "search for a cluster's structures on the learned potential PET-OMat-S v1.0.0 (52 atoms): 275 s on 8 vCPUs (AMD EPYC).", "r²SCAN+rVV10 points of a first look at a cluster, in the DFT code, 8 runs (52 atoms): 10 to 15 s each on one H100.", "r²SCAN+rVV10 points of a first look at a cluster (first steps chosen on PET-OMat-S v1.0.0, corrected to them), in the DFT code, 4 runs (52 atoms): 16 to 29 s each on one H100.", "r²SCAN+rVV10 points of a first look at a cluster (first steps chosen on PET-MAD-S v1.6.0, corrected to them), in the DFT code, 6 runs (52 atoms): 17 to 21 s each on one H100.", "r²SCAN+rVV10 points that relax a cluster (first steps chosen on PET-MAD-S v1.6.0, corrected to them), in the DFT code, 2 runs (52 atoms): 16 to 23 s each on one H100.", "r²SCAN+rVV10 points that relax a cluster (first steps chosen on PET-OMat-S v1.0.0, corrected to them), in the DFT code, 2 runs (52 atoms): 18 to 22 s each on one H100.", "r²SCAN+rVV10 points that relax a cluster, in the DFT code, 3 runs (52 atoms): 11 to 15 s each on one H100.", "r²SCAN+rVV10 points that relax a cluster, with the search for lower states (first steps chosen on PET-MAD-S v1.6.0, corrected to them), in the DFT code, 2 runs (52 atoms): 30 to 32 s each on one H100.", "r²SCAN+rVV10 points that relax a cluster, with the search for lower states, in the DFT code (52 atoms): 24 s on one H100.", "r²SCAN+rVV10 points that relax a cluster, with the search for lower states (first steps chosen on PET-OMat-S v1.0.0, corrected to them), in the DFT code (52 atoms): 31 s on one H100.", "PBEsol points that relax a cluster, with the search for lower states (first steps chosen on PET-MAD-S v1.6.0, corrected to them), in the DFT code (52 atoms): 21 s on one H100.", "rev-vdW-DF2 points that relax a cluster, with the search for lower states (first steps chosen on PET-MAD-S v1.6.0, corrected to them), in the DFT code (52 atoms): 27 s on one H100.", "HSE06+D3(BJ) single point of a cluster on its slab, with the search for lower states, in the DFT code, 2 runs (52 atoms): 32 to 100 s each on one H100.", "r²SCAN+rVV10 single points of a cluster lifted off its slab, with the search for lower states, in the DFT code, 2 runs (4 atoms): 13 to 20 s each on one H100.", "PBEsol points that relax a cluster, with the search for lower states, in the DFT code (52 atoms): 20 s on one H100.", "rev-vdW-DF2 points that relax a cluster, with the search for lower states, in the DFT code (52 atoms): 17 s on one H100."]}